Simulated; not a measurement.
{"material": "Pm-3n Cr₃Si(100) on I4/mmm Li₂CN₂(213)", "family": "metals on semiconductors and insulators", "design": {"substrate": "Li2CN2", "film": "Cr3Si", "fit": 1}, "method": "One abrupt interface between two stoichiometric slabs in vacuum, at 0 K, with the film strained to the substrate. Indices are on the axes of each space group's standard setting. Each crystal was relaxed beforehand in r²SCAN+rVV10 in VASP. The learned potential PET-MAD ranked its faces and endings, and with D3 chose the arrangement, and but for magnetic metals and some other magnets set the film's thinning and inner displacements and each slab's far face, which DFT holds as they are. r²SCAN+rVV10 in our DFT code (PAW, 480 eV, dipole correction) relaxed up to 6 Å on each side of the interface, and the same atoms of each slab alone, for up to three pairs of endings. The values are those of the pair with the highest work of separation less the cost of its two cuts, which is the potential's less what the bare slabs gain in DFT. Band edges are those of the unstrained bulk crystals in HSE06, plus any spin–orbit shift from r²SCAN in VASP, lined up by the atoms' potentials in each slab's middle, and followed to the interface along any field there.", "check_against_measurements": {"summary": "The barriers were compared with published measurements on 249 pairs, whatever face was measured and with a pair's two barriers related by its measured gap, and were 0.45 eV off for electrons and 0.53 for holes (root mean square), with the largest misses on wide gaps. Their differences between two substrates under one metal beat predicting none, though for electrons only narrowly without the gaps of over 5 eV, but those between two metals on one substrate didn't: they were 0.44 eV off against 0.38, though 70% of those measured at 0.2 eV or more had the right sign. The works were compared with those of 62 pairs, mostly from liquid drops on ceramics or glass and then raised by 28% (the median by which the solid metals' calculated surface energies exceed their liquids' measured surface tensions), and were 0.76 J/m² too high on average, most of all on nitrides, SiC and diamond, and their differences were worse than predicting none (1.04 against 0.54 J/m²). The dipole is unchecked. Where two metals' barriers were calculated to differ by 0.65 eV or more, the measured difference was typically a third of that, so a ranking of metals is the calculation's, and may not hold in real contacts. The 25 electron barriers that were calculated at 0.6 eV or less, with 1.5 eV or more for holes, were 0.5 eV too low on average. About a fifth of the library was added after this comparison: most of its magnets, ordered alloys and semimetals, every crystal of over 24 atoms, and those with Pr, Nd or a noble gas. Eleven electron barriers with those metals, seven of them Cr's, were then 0.77 eV off, or 0.43 without Cr on BN, which was 2.2 eV too low. Three more were stopped unfinished.", "properties": {"electron barrier": {"bar": "missed, with an error in a change of substrate of 0.63 eV, against a bar of 0.40 and 1.31 for predicting no change", "least_change_taken_as_resolved": "0.65 eV"}, "hole barrier": {"bar": "missed, with an error in a change of substrate of 0.80 eV, against a bar of 0.40 and 1.71 for predicting no change", "least_change_taken_as_resolved": "0.8 eV"}}, "failed": {"a barrier's change between two metals on one substrate": "an error of 0.44 eV, against a bar of 0.40 and 0.38 for predicting no change", "work of separation": "an error in a change of 1.04 J/m², against a bar of 0.45 and 0.54 for predicting no change"}}, "known_limit": "Against measurements of liquid metals on crystals with a gap, this method's works of separation did worse than predicting no change. They are those of ideal, clean faces, and can be many times the measured ones, above all on diamond, SiC and nitrides. Our DFT code often warns that a k-mesh, which is shifted off Γ, lacks the crystal's symmetry. For 107 bulk crystals with that warning, the HSE06 gaps were within 0.1 eV of VASP's. Its effect on the slabs is untested.", "warnings": ["Nothing tests how far the two crystals would react in time, or whether this interface could be grown. Other faces, endings or oxygen contents can give very different values."], "caution": "Some of these results are doubtful; see the notes after them.", "substrate": {"formula": "Li2CN2", "space_group": "I4/mmm", "lattice_lengths_A": [3.635, 3.635, 8.727], "face": "(213)", "cells_in_the_ending": 1, "outer_planes_before_relaxing": "LiN, C at 0.6 Å, LiN at 1.1 Å, LiN at 1.5 Å", "on_the_relaxed_bare_face": "each element's outermost atom lies at a depth of 0.0 Å for N, 0.2 Å for Li and 0.5 Å for C", "hse06_gap_eV": 4.92, "r2scan_rvv10_gap_without_spin_orbit_coupling_eV": 3.94, "spin_orbit_coupling_included": false, "bare_ionisation_energy_eV": 6.06, "bare_electron_affinity_eV": 1.14}, "film": {"formula": "Cr3Si", "space_group": "Pm-3n", "lattice_lengths_A": [4.466, 4.466, 4.466], "face": "(100)", "cells_in_the_ending": 1, "outer_planes_before_relaxing": "Cr, Cr₂Si at 1.1 Å, Cr at 2.2 Å", "on_the_relaxed_bare_face": "each element's outermost atom lies at a depth of 0.0 Å for Cr and 0.8 Å for Si", "note": "The lattice lengths are the unstrained crystal's, and the bare levels the strained film's.", "bare_work_function_eV": 4.13}, "fit": "4 cells of Cr₃Si(100) on 2 of Li₂CN₂(213), with [001] along [3-3-1], in 81.3 Å² and 226 atoms; the film is strained by +2.8% and −0.9% in the plane and −0.2% along its normal", "values": {"electron_barrier_eV": 2.22, "hole_barrier_eV": 2.7, "work_of_separation_J_per_m2": 1.21, "shortest_distance_across_A": 1.89, "interface_dipole_eV": 0.78}, "standard_errors": {}, "definitions": {"electron_barrier_eV": "The substrate's conduction edge less the Fermi level.", "hole_barrier_eV": "The Fermi level less the substrate's valence edge.", "work_of_separation_J_per_m2": "The energy to part the interface into two relaxed slabs, with the film still strained.", "shortest_distance_across_A": "The shortest distance between an atom of the substrate and one of the film.", "interface_dipole_eV": "How far joining raises the film's levels against the substrate's, from where a common vacuum level puts them."}, "search": ["the learned potential PET-MAD, with D3's dispersion, relaxed 32 placings of 2 pairs of endings, and has a work of separation of 1.31 J/m² for this one", "Li₂CN₂ ends, before relaxing and in one cell of its face, in LiN, C at 0.6 Å, LiN at 1.1 Å, LiN at 1.5 Å", "Cr₃Si ends, before relaxing and in one cell of its face, in Cr, Cr₂Si at 1.1 Å, Cr at 2.2 Å"], "other_endings": ["in the same DFT with Cr₃Si ending in Cr₂Si, Cr at 1.1 Å, Cr₂Si at 2.2 Å, which ranks 0.17 J/m² behind: electron barrier 2.90 eV, hole barrier 2.02 eV, dipole +0.57 eV and work of separation 1.09 J/m², with a bare work function of 4.61 eV for Cr₃Si and Cr–N nearest across (its joined cell's furthest atom, of Li, moved 1.92 Å; less sure, for a rearranged joined cell and the start of a reaction or of mixing)"], "bonding": "shortest distance across 1.89 Å (Cr–N, the film's atom first); contacts within 1.17 times their covalent radii and 0.7 Å of both atoms' shortest: Cr–N 7.4 per nm² at 1.89–2.19 Å, Cr–C 3.7 per nm² at 1.98–2.41 Å, Si–Li 1.2 per nm² at 2.63 Å, Cr–Li 3.7 per nm² at 2.72–2.94 Å", "structure": {"cell_A": [[-3.759, 8.023, 0.0], [-10.128, 0.0, 0.0], [0.0, 0.0, 44.8]], "symbols": "N Li C Li N N Li C Li N N Li C Li N N Li C Li N N Li C Li N N Li C Li N N Li C Li N N Li C Li N N Li C Li N N Li C Li N N Li C Li N N Li C Li N N Li C Li N N Li C Li N N Li C Li N N Li C Li N N Li C Li N N Li C Li N N Li C Li N N Li C Li N N Li C Li N N Li C Li N N Li C Li N N Li C Li N N Li C Li N N Li C Li N Cr Cr Si Cr Cr Cr Si Cr Cr Cr Si Cr Cr Cr Si Cr Cr Cr Si Cr Cr Cr Si Cr Cr Cr Si Cr Cr Cr Si Cr Cr Cr Si Cr Cr Cr Si Cr Cr Cr Si Cr Cr Cr Si Cr Cr Cr Si Cr Cr Cr Si Cr Cr Cr Si Cr Cr Cr Si Cr Cr Cr Si Cr Cr Cr Si Cr Cr Cr Si Cr Cr Cr Si Cr Cr Cr Si Cr Cr Cr Si Cr Cr Cr Si Cr Cr Cr Si Cr", "substrate_atoms": 130, "positions_from_the_learned_potential_A": [[-3.05, 3.15, 6.95], [-11.77, 4.47, 7.1], [-4.13, 3.24, 7.47], [-1.7, 2.14, 7.85], [-10.31, 3.35, 8.01], [-11.87, 6.06, 8.3], [-10.49, 7.34, 8.66], [-12.94, 6.22, 8.86], [-10.41, 4.95, 9.2], [-3.89, 6.39, 9.44], [-1.72, 1.08, 9.58], [-10.35, 2.51, 9.86], [-2.77, 1.26, 10.21], [-0.23, 0.03, 10.6], [-3.8, 1.43, 10.83], [-10.53, 4.14, 11.1], [-4.0, 5.58, 11.31], [-11.59, 4.34, 11.68], [-3.98, 3.11, 12.02], [-2.52, 4.53, 12.26], [-9.22, 7.26, 12.48], [-3.99, 0.65, 12.73], [-10.28, 7.44, 13.08], [-12.82, 6.2, 13.44], [-11.34, 7.61, 13.68], [-4.16, 2.32, 13.9], [-2.69, 3.73, 14.15], [-10.28, 2.5, 14.5], [-2.69, 1.26, 14.85], [-11.34, 2.67, 15.1], [-2.85, 5.41, 15.32], [-11.51, 6.81, 15.56], [-3.91, 5.58, 15.92], [-11.51, 4.34, 16.27], [-10.04, 5.75, 16.52], [-2.85, 0.46, 16.74], [-1.38, 1.87, 16.98], [-3.91, 0.64, 17.34], [-10.21, 7.42, 17.69], [-10.04, 0.81, 17.94], [-11.68, 3.55, 18.16], [-10.21, 4.95, 18.4], [-2.61, 3.72, 18.76], [-10.21, 2.48, 19.11], [-3.67, 3.89, 19.36], [-10.39, 6.63, 19.61], [-0.08, 0.05, 19.82], [-11.44, 6.83, 20.19], [-3.8, 5.59, 20.49], [-12.51, 7.02, 20.78], [-10.39, 1.73, 21.03], [-3.82, 3.12, 21.23], [-1.28, 1.98, 21.65], [-3.61, 0.66, 21.8], [-2.32, 2.21, 22.27], [-4.04, 4.8, 22.4], [-12.61, 6.22, 22.65], [-10.02, 4.82, 22.73], [-2.55, 3.86, 23.44], [-11.14, 5.01, 23.15], [-13.09, 7.74, 23.85], [-2.07, 1.34, 24.09], [-7.93, 7.88, 23.92], [-10.13, 6.24, 24.39], [-10.26, 1.75, 24.9], [-8.11, 3.15, 6.95], [-6.7, 4.47, 7.1], [-9.2, 3.24, 7.47], [-6.77, 2.14, 7.85], [-5.25, 3.35, 8.01], [-6.81, 6.06, 8.3], [-5.43, 7.34, 8.66], [-7.87, 6.22, 8.86], [-5.34, 4.95, 9.2], [-8.95, 6.39, 9.44], [-6.79, 1.08, 9.58], [-5.29, 2.51, 9.86], [-7.83, 1.26, 10.21], [-5.29, 0.03, 10.6], [-8.87, 1.43, 10.83], [-5.46, 4.14, 11.1], [-9.07, 5.58, 11.31], [-6.52, 4.34, 11.68], [-9.05, 3.11, 12.02], [-7.58, 4.53, 12.26], [-4.16, 7.26, 12.48], [-9.06, 0.65, 12.73], [-5.22, 7.44, 13.08], [-7.75, 6.2, 13.44], [-6.28, 7.61, 13.68], [-9.22, 2.32, 13.9], [-7.75, 3.73, 14.15], [-5.22, 2.5, 14.5], [-7.75, 1.26, 14.85], [-6.28, 2.67, 15.1], [-7.92, 5.41, 15.32], [-6.45, 6.81, 15.56], [-8.98, 5.58, 15.92], [-6.45, 4.34, 16.27], [-4.97, 5.75, 16.52], [-7.92, 0.46, 16.74], [-6.45, 1.87, 16.98], [-8.98, 0.64, 17.34], [-5.14, 7.42, 17.69], [-4.97, 0.81, 17.94], [-6.61, 3.55, 18.16], [-5.14, 4.95, 18.4], [-7.67, 3.72, 18.76], [-5.14, 2.48, 19.11], [-8.73, 3.89, 19.36], [-5.27, 6.63, 19.56], [-5.15, 0.01, 19.82], [-6.35, 6.79, 20.13], [-8.88, 5.56, 20.49], [-7.42, 6.96, 20.7], [-5.28, 1.69, 21.05], [-8.78, 3.02, 21.19], [-6.33, 1.78, 21.67], [-8.99, 0.61, 22.0], [-7.4, 1.87, 22.29], [-8.85, 4.67, 22.36], [-7.33, 5.96, 22.49], [-5.07, 4.75, 23.04], [-7.7, 3.46, 23.51], [-6.12, 4.79, 23.68], [-6.77, 7.66, 23.61], [-7.26, 0.8, 24.01], [-9.71, 0.57, 24.78], [-5.03, 6.84, 24.12], [-5.38, 0.02, 24.13], [-8.34, 3.11, 37.61], [-9.34, 5.28, 37.62], [-5.84, 3.2, 37.85], [-6.77, 5.2, 36.84], [-6.84, 2.7, 35.57], [-8.95, 1.68, 35.57], [-8.84, 4.2, 35.54], [-6.78, 5.2, 34.53], [-8.36, 3.18, 33.36], [-9.31, 5.22, 33.36], [-5.84, 3.2, 33.36], [-6.78, 5.2, 32.26], [-6.86, 2.69, 31.15], [-8.93, 1.69, 31.15], [-8.84, 4.2, 31.15], [-6.77, 5.2, 30.07], [-8.37, 3.19, 28.9], [-9.3, 5.19, 28.93], [-5.84, 3.19, 28.92], [-6.78, 5.21, 27.75], [-6.89, 2.63, 26.71], [-8.92, 1.71, 26.61], [-8.79, 4.24, 26.6], [-6.45, 4.74, 25.65], [-10.22, 7.12, 37.61], [-7.46, 1.27, 37.62], [-7.72, 7.21, 37.85], [-4.89, 1.19, 36.84], [-8.72, 6.71, 35.57], [-10.83, 5.69, 35.57], [-6.96, 0.19, 35.54], [-4.9, 1.19, 34.53], [-10.24, 7.19, 33.36], [-7.43, 1.21, 33.36], [-7.71, 7.21, 33.36], [-4.9, 1.19, 32.26], [-8.74, 6.7, 31.15], [-10.81, 5.7, 31.15], [-6.96, 0.19, 31.15], [-4.9, 1.19, 30.1], [-10.25, 7.21, 28.96], [-7.43, 1.19, 28.94], [-7.71, 7.21, 28.96], [-4.9, 1.16, 27.77], [-8.77, 6.7, 26.85], [-10.78, 5.71, 26.87], [-7.0, 0.15, 26.73], [-5.05, 1.35, 25.72], [-4.21, 5.11, 37.61], [-5.22, 7.29, 37.62], [-11.84, 5.2, 37.85], [-12.78, 7.21, 36.84], [-2.72, 4.71, 35.57], [-4.83, 3.69, 35.57], [-4.71, 6.2, 35.54], [-12.78, 7.21, 34.53], [-4.24, 5.18, 33.36], [-5.19, 7.22, 33.36], [-11.84, 5.2, 33.36], [-12.78, 7.21, 32.26], [-2.74, 4.7, 31.15], [-4.81, 3.7, 31.15], [-4.71, 6.2, 31.15], [-12.79, 7.22, 30.09], [-4.25, 5.2, 28.94], [-5.18, 7.2, 28.92], [-11.85, 5.19, 28.96], [-12.79, 7.21, 27.82], [-2.7, 4.72, 26.74], [-4.8, 3.71, 26.77], [-4.69, 6.19, 26.69], [-12.7, 7.0, 25.71], [-2.33, 1.1, 37.61], [-3.34, 3.28, 37.62], [-9.96, 1.19, 37.85], [-10.9, 3.2, 36.84], [-0.84, 0.7, 35.57], [-6.71, 7.7, 35.57], [-2.83, 2.19, 35.54], [-10.9, 3.2, 34.53], [-2.36, 1.17, 33.36], [-3.31, 3.21, 33.36], [-9.96, 1.19, 33.36], [-10.9, 3.19, 32.26], [-0.86, 0.68, 31.15], [-6.69, 7.71, 31.15], [-2.83, 2.19, 31.15], [-10.89, 3.18, 30.1], [-2.37, 1.19, 28.9], [-3.3, 3.19, 28.93], [-9.96, 1.2, 28.89], [-10.89, 3.2, 27.77], [-0.89, 0.68, 26.66], [-6.61, 7.76, 26.81], [-2.86, 2.22, 26.62], [-10.92, 3.33, 25.74]], "relaxed_positions_A": [[-3.05, 3.15, 6.95], [-11.77, 4.47, 7.1], [-4.13, 3.24, 7.47], [-1.7, 2.14, 7.85], [-10.31, 3.35, 8.01], [-11.87, 6.06, 8.3], [-10.49, 7.34, 8.66], [-12.94, 6.22, 8.86], [-10.41, 4.95, 9.2], [-3.89, 6.39, 9.44], [-1.72, 1.08, 9.58], [-10.35, 2.51, 9.86], [-2.77, 1.26, 10.21], [-0.23, 0.03, 10.6], [-3.8, 1.43, 10.83], [-10.53, 4.14, 11.1], [-4.0, 5.58, 11.31], [-11.59, 4.34, 11.68], [-3.98, 3.11, 12.02], [-2.52, 4.53, 12.26], [-9.22, 7.26, 12.48], [-3.99, 0.65, 12.73], [-10.28, 7.44, 13.08], [-12.82, 6.2, 13.44], [-11.34, 7.61, 13.68], [-4.16, 2.32, 13.9], [-2.69, 3.73, 14.15], [-10.28, 2.5, 14.5], [-2.69, 1.26, 14.85], [-11.34, 2.67, 15.1], [-2.85, 5.41, 15.32], [-11.51, 6.81, 15.56], [-3.91, 5.58, 15.92], [-11.51, 4.34, 16.27], [-10.04, 5.75, 16.52], [-2.85, 0.46, 16.74], [-1.38, 1.87, 16.98], [-3.91, 0.64, 17.34], [-10.21, 7.42, 17.69], [-10.04, 0.81, 17.94], [-11.68, 3.55, 18.16], [-10.21, 4.95, 18.4], [-2.61, 3.72, 18.76], [-10.21, 2.48, 19.11], [-3.67, 3.89, 19.36], [-10.42, 6.63, 19.59], [-0.07, 0.05, 19.84], [-11.47, 6.84, 20.2], [-3.8, 5.59, 20.53], [-12.52, 7.05, 20.81], [-10.37, 1.73, 21.03], [-3.85, 3.15, 21.29], [-1.27, 2.01, 21.64], [-3.57, 0.67, 21.72], [-2.31, 2.26, 22.25], [-4.08, 4.82, 22.46], [-12.67, 6.28, 22.7], [-9.99, 4.92, 22.67], [-2.43, 3.94, 23.43], [-11.11, 5.2, 23.05], [-12.91, 7.72, 24.02], [-2.19, 1.33, 24.11], [-8.07, 7.89, 23.82], [-10.2, 6.28, 24.51], [-10.42, 1.51, 25.14], [-8.11, 3.15, 6.95], [-6.7, 4.47, 7.1], [-9.2, 3.24, 7.47], [-6.77, 2.14, 7.85], [-5.25, 3.35, 8.01], [-6.81, 6.06, 8.3], [-5.43, 7.34, 8.66], [-7.87, 6.22, 8.86], [-5.34, 4.95, 9.2], [-8.95, 6.39, 9.44], [-6.79, 1.08, 9.58], [-5.29, 2.51, 9.86], [-7.83, 1.26, 10.21], [-5.29, 0.03, 10.6], [-8.87, 1.43, 10.83], [-5.46, 4.14, 11.1], [-9.07, 5.58, 11.31], [-6.52, 4.34, 11.68], [-9.05, 3.11, 12.02], [-7.58, 4.53, 12.26], [-4.16, 7.26, 12.48], [-9.06, 0.65, 12.73], [-5.22, 7.44, 13.08], [-7.75, 6.2, 13.44], [-6.28, 7.61, 13.68], [-9.22, 2.32, 13.9], [-7.75, 3.73, 14.15], [-5.22, 2.5, 14.5], [-7.75, 1.26, 14.85], [-6.28, 2.67, 15.1], [-7.92, 5.41, 15.32], [-6.45, 6.81, 15.56], [-8.98, 5.58, 15.92], [-6.45, 4.34, 16.27], [-4.97, 5.75, 16.52], [-7.92, 0.46, 16.74], [-6.45, 1.87, 16.98], [-8.98, 0.64, 17.34], [-5.14, 7.42, 17.69], [-4.97, 0.81, 17.94], [-6.61, 3.55, 18.16], [-5.14, 4.95, 18.4], [-7.67, 3.72, 18.76], [-5.14, 2.48, 19.11], [-8.73, 3.89, 19.36], [-5.25, 6.63, 19.56], [-5.2, 0.01, 19.83], [-6.35, 6.79, 20.07], [-8.9, 5.56, 20.48], [-7.44, 6.96, 20.6], [-5.28, 1.69, 21.04], [-8.78, 3.03, 21.2], [-6.33, 1.79, 21.66], [-8.98, 0.62, 22.08], [-7.4, 1.89, 22.28], [-8.82, 4.68, 22.34], [-7.31, 5.97, 22.47], [-5.09, 4.78, 23.14], [-7.66, 3.51, 23.46], [-6.12, 4.81, 23.83], [-6.92, 7.71, 23.44], [-7.31, 0.83, 24.07], [-9.64, 0.46, 24.97], [-5.55, 6.74, 24.46], [-5.49, 0.07, 24.15], [-8.43, 2.84, 37.83], [-9.43, 5.02, 37.83], [-5.93, 2.93, 38.07], [-6.87, 4.94, 37.06], [-6.94, 2.44, 35.79], [-9.05, 1.42, 35.79], [-8.93, 3.94, 35.75], [-6.87, 4.94, 34.75], [-8.46, 2.92, 33.58], [-9.41, 4.96, 33.58], [-5.93, 2.93, 33.58], [-6.87, 4.94, 32.47], [-6.96, 2.43, 31.37], [-9.03, 1.43, 31.37], [-8.93, 3.94, 31.37], [-6.87, 4.95, 30.27], [-8.46, 2.95, 29.12], [-9.39, 4.92, 29.13], [-5.94, 2.94, 29.16], [-6.86, 4.94, 27.97], [-6.96, 2.39, 26.95], [-9.0, 1.45, 26.8], [-8.86, 3.98, 26.77], [-6.49, 4.47, 25.82], [-10.31, 6.86, 37.83], [-7.55, 1.01, 37.83], [-7.81, 6.95, 38.07], [-4.99, 0.93, 37.06], [-8.82, 6.45, 35.79], [-10.93, 5.43, 35.79], [-7.05, -0.07, 35.75], [-4.99, 0.93, 34.75], [-10.34, 6.93, 33.58], [-7.53, 0.95, 33.58], [-7.81, 6.95, 33.58], [-4.99, 0.93, 32.47], [-8.84, 6.44, 31.37], [-10.91, 5.44, 31.37], [-7.05, -0.08, 31.37], [-4.99, 0.93, 30.3], [-10.34, 6.95, 29.16], [-7.52, 0.93, 29.15], [-7.8, 6.94, 29.18], [-4.99, 0.9, 28.02], [-8.87, 6.44, 27.07], [-10.87, 5.44, 27.01], [-7.08, -0.11, 26.91], [-5.15, 1.06, 25.93], [-4.31, 4.85, 37.83], [-5.31, 7.03, 37.83], [-11.94, 4.94, 38.07], [-12.87, 6.95, 37.06], [-2.81, 4.45, 35.79], [-4.92, 3.43, 35.79], [-4.81, 5.94, 35.75], [-12.87, 6.95, 34.75], [-4.33, 4.92, 33.58], [-5.28, 6.96, 33.58], [-11.93, 4.94, 33.58], [-12.87, 6.95, 32.47], [-2.83, 4.44, 31.37], [-4.9, 3.44, 31.37], [-4.81, 5.94, 31.37], [-12.88, 6.96, 30.28], [-4.34, 4.94, 29.14], [-5.28, 6.94, 29.13], [-11.94, 4.94, 29.16], [-12.89, 6.95, 28.03], [-2.82, 4.44, 26.93], [-4.91, 3.44, 27.0], [-4.78, 5.96, 26.85], [-12.79, 6.81, 25.83], [-2.43, 0.84, 37.83], [-3.43, 3.01, 37.83], [-10.06, 0.93, 38.07], [-10.99, 2.93, 37.06], [-0.93, 0.44, 35.79], [-6.8, 7.44, 35.79], [-2.93, 1.93, 35.75], [-10.99, 2.93, 34.75], [-2.45, 0.91, 33.58], [-3.4, 2.95, 33.58], [-10.05, 0.93, 33.58], [-10.99, 2.93, 32.47], [-0.95, 0.42, 31.37], [-6.78, 7.45, 31.37], [-2.93, 1.93, 31.37], [-10.99, 2.92, 30.3], [-2.46, 0.94, 29.11], [-3.39, 2.92, 29.13], [-10.05, 0.92, 29.08], [-10.99, 2.94, 28.02], [-1.03, 0.43, 26.85], [-6.75, 7.49, 27.03], [-2.99, 1.96, 26.77], [-11.03, 3.09, 25.98]], "largest_force_eV_per_A": 0.159}, "notes_on_the_results": {"warnings": ["The joined cell has rearranged, moving an atom of N in Li₂CN₂ by 1.5 Å, and another search could end elsewhere."]}, "run_times": ["structure search with the learned potential PET-MAD and D3 (226 atoms): 706 s on 16 vCPUs (Intel Xeon).", "r²SCAN+rVV10 potentials and edges of a bulk crystal in our DFT code (5 atoms): 3 s on 16 vCPUs (AMD EPYC).", "HSE06 band edges of a bulk crystal in our DFT code (5 atoms): 5 s on 16 vCPUs (AMD EPYC).", "r²SCAN+rVV10 relaxation of a slab in our DFT code, 5 runs (96 to 226 atoms): 102 to 1,578 s each on 16 vCPUs (Intel Xeon).", "r²SCAN+rVV10 single point of a slab in our DFT code, 5 runs (96 to 226 atoms): 88 to 1,388 s each on 16 vCPUs (Intel Xeon)."]}